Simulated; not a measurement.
{"formula": "MgZr5Sn3", "space_group": "P6_3/mcm", "property": "orbital make-up of the electronic states", "method": {"name": "r²SCAN, with Löwdin's projections of the states", "program": "our DFT code", "known_error": "In our tests on 61 crystals, our DFT code and VASP agreed within 0.05 eV on a centre and 1 point on a share nine times in ten, but another choice of orbitals often changes a share by 10 to 60% of itself, and typically moves a centre by 0.1 eV, or by 0.3 for an early metal's d and 0.7 for a metal's p."}, "notes": ["Our DFT code projects the states on free atoms' orbitals, made orthogonal by Löwdin's method, and our own script averages over energy, so counts and shares are approximate.", "A shell's centre is the mean energy of the middle 80% of its filled states, over all its element's atoms, and its marks are the means around their 10% and 90% points. Its count includes its share of the bonds, so a formally empty shell has one too.", "Energies are from the Fermi level, and states are counted down to −17 eV. A shell may have gaps between its marks, so its centre is a mean and needn't be a level. Weight in a distant band can pull a mark far out, and the centre too.", "Densities of states are of both spins, and are converged to about 5%, except beside narrow peaks and in dips. Those at the Fermi level are averaged over about 0.1 eV, so beside a steep edge they take in its tail.", "The rest of the states lies in shells that aren't named, such as most elements' outer s, or in no orbital, as between the atoms. Most metals' empty p shells aren't projected on, so their neighbours' counts and shares take in part of that weight.", "These states are calculated without spin–orbit coupling, which would split Sn 5p."], "caution": "The crystal's structure or ground state is in some doubt; see the notes after the results.", "structure": {"cell": {"a": 8.731, "c": 5.972}, "sites": [["Mg", "2b", 0, 0, 0], ["Zr", "4d", "1/3", "2/3", 0], ["Zr", "6g", 0.29, 0, 0.25], ["Sn", "6g", 0.6279, 0, 0.25]], "relaxed_in": "r²SCAN", "starting_structure": "a guess, made by putting other elements into another crystal's structure, and relaxing or resizing it with learned potentials"}, "values": {"filled_shells": {"Zr 4d": {"electrons_per_atom": 3.3, "centre_eV": -1.65, "lower_mark_eV": -4.7, "upper_mark_eV": -0.3}, "Sn 5s": {"electrons_per_atom": 1.3, "centre_eV": -7.93, "lower_mark_eV": -8.8, "upper_mark_eV": -5.7}, "Sn 5p": {"electrons_per_atom": 3.0, "centre_eV": -2.76, "lower_mark_eV": -4.5, "upper_mark_eV": -1.3}}, "states_at_the_fermi_level_per_eV_per_atom": 0.77, "mean_states_per_eV_per_atom_in_ranges_from_the_fermi_level": {"−1.5 to 0 eV": 0.72, "−0.3 to 0 eV": 0.72, "0 to 0.3 eV": 0.75, "0 to 1.5 eV": 0.6}, "shares_at_the_fermi_level_percent": {"Zr 4d": 84, "Sn 5p": 6, "Sn 5s": 1, "the rest": 9}, "states_at_the_fermi_level_per_eV_per_atom_of_its_element": {"Zr 4d": 1.17, "Sn 5s": 0.016, "Sn 5p": 0.15}}, "ground_state": {"method": "r²SCAN", "program": "our DFT code", "energy_above_hull_meV_per_atom": 56, "magnetic_order": "ferromagnetic", "kind_of_order_is_decided_in_this_method": false}, "notes_on_the_results": {"notes": ["Within 1.5 eV of the Fermi level the density of states, per eV and atom and averaged over about 0.1 eV, is highest (0.98) at −0.65 eV. It stays above half of that from −1.28 to +0.38 eV. Within 1.5 eV of the Fermi level it is lowest (0.34) at −1.35 eV.", "The remaining notes are on the crystal's structure and ground state.", "DFT often gives a metal weak moments that the real one lacks, so this one's may not be real."]}, "run_times": {"this_property": ["Our DFT code, r²SCAN single point with density of states (18 atoms, 150 k-points, 891-point k-mesh for the density of states, spin-polarised): 2.9 min on 16 vCPUs (Intel Xeon)."]}}